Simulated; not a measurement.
{"material": "Fm-3m Pd(100) on Ia-3 Lu₂O₃(100)", "family": "metals on semiconductors and insulators", "design": {"substrate": "Lu2O3", "film": "Pd", "fit": 1}, "method": "One abrupt interface between two stoichiometric slabs in vacuum, at 0 K, with the film strained to the substrate. Indices are on the axes of each space group's standard setting. Each crystal was relaxed beforehand in r²SCAN+rVV10 in VASP. The learned potential PET-MAD ranked its faces and endings, and with D3 chose the arrangement, and but for magnetic metals and some other magnets set the film's thinning and inner displacements and each slab's far face, which DFT holds as they are. r²SCAN+rVV10 in our DFT code (PAW, 480 eV, dipole correction) relaxed up to 6 Å on each side of the interface, and the same atoms of each slab alone, for up to three pairs of endings. The values are those of the pair with the highest work of separation less the cost of its two cuts, which is the potential's less what the bare slabs gain in DFT. Band edges are those of the unstrained bulk crystals in HSE06, plus any spin–orbit shift from r²SCAN in VASP, lined up by the atoms' potentials in each slab's middle, and followed to the interface along any field there.", "check_against_measurements": {"summary": "The barriers were compared with published measurements on 249 pairs, whatever face was measured and with a pair's two barriers related by its measured gap, and were 0.45 eV off for electrons and 0.53 for holes (root mean square), with the largest misses on wide gaps. Their differences between two substrates under one metal beat predicting none, though for electrons only narrowly without the gaps of over 5 eV, but those between two metals on one substrate didn't: they were 0.44 eV off against 0.38, though 70% of those measured at 0.2 eV or more had the right sign. The works were compared with those of 62 pairs, mostly from liquid drops on ceramics or glass and then raised by 28% (the median by which the solid metals' calculated surface energies exceed their liquids' measured surface tensions), and were 0.76 J/m² too high on average, most of all on nitrides, SiC and diamond, and their differences were worse than predicting none (1.04 against 0.54 J/m²). The dipole is unchecked. Where two metals' barriers were calculated to differ by 0.65 eV or more, the measured difference was typically a third of that, so a ranking of metals is the calculation's, and may not hold in real contacts. The 25 electron barriers that were calculated at 0.6 eV or less, with 1.5 eV or more for holes, were 0.5 eV too low on average. About a fifth of the library was added after this comparison: most of its magnets, ordered alloys and semimetals, every crystal of over 24 atoms, and those with Pr, Nd or a noble gas. Eleven electron barriers with those metals, seven of them Cr's, were then 0.77 eV off, or 0.43 without Cr on BN, which was 2.2 eV too low. Three more were stopped unfinished.", "properties": {"electron barrier": {"bar": "missed, with an error in a change of substrate of 0.63 eV, against a bar of 0.40 and 1.31 for predicting no change", "least_change_taken_as_resolved": "0.65 eV"}, "hole barrier": {"bar": "missed, with an error in a change of substrate of 0.80 eV, against a bar of 0.40 and 1.71 for predicting no change", "least_change_taken_as_resolved": "0.8 eV"}}, "failed": {"a barrier's change between two metals on one substrate": "an error of 0.44 eV, against a bar of 0.40 and 0.38 for predicting no change", "work of separation": "an error in a change of 1.04 J/m², against a bar of 0.45 and 0.54 for predicting no change"}}, "warnings": ["The 4f electrons of Lu are held in the core, as for a trivalent atom, by pslibrary's PAW files with an added f projector that was set by agreement with VASP.", "Only those faces of Lu₂O₃ that have small cells were tried, so it may have one of lower energy.", "Nothing tests how far the two crystals would react in time, or whether this interface could be grown. Other faces, endings or oxygen contents can give very different values."], "caution": "Some of these results are doubtful; see the notes after them.", "substrate": {"formula": "Lu2O3", "space_group": "Ia-3", "face": "(100)", "cells_in_the_ending": 1, "outer_planes_before_relaxing": "O, Lu₂ at 1.2 Å, Lu₂ at 1.6 Å, O₇ at 2.4 Å (the cut goes through a plane of O₈, and leaves it partly filled, with O)", "on_the_relaxed_bare_face": "each element's outermost atom lies at a depth of 0.0 Å for O and 1.2 Å for Lu", "hse06_gap_eV": 5.72, "r2scan_rvv10_gap_without_spin_orbit_coupling_eV": 4.64, "spin_orbit_coupling_included": true, "bare_ionisation_energy_eV": 5.88, "bare_electron_affinity_eV": 0.16}, "film": {"formula": "Pd", "space_group": "Fm-3m", "face": "(100)", "cells_in_the_ending": 1, "outer_planes_before_relaxing": "Pd, Pd at 1.9 Å", "note": "The lattice lengths are the unstrained crystal's, and the bare levels the strained film's.", "bare_work_function_eV": 5.12}, "fit": "13 cells of Pd(100) on 1 of Lu₂O₃(100), with [05-1] along [001], in 104.8 Å² and 238 atoms; the film is strained by +3.0% and +3.0% in the plane and −4.9% along its normal", "values": {"electron_barrier_eV": 3.28, "hole_barrier_eV": 2.43, "work_of_separation_J_per_m2": 1.55, "shortest_distance_across_A": 1.98, "interface_dipole_eV": 1.68}, "standard_errors": {"work_of_separation_J_per_m2": 0.05, "electron_barrier_eV": 0.24, "hole_barrier_eV": 0.24, "interface_dipole_eV": 0.72, "shortest_distance_across_A": 0.02}, "definitions": {"electron_barrier_eV": "The substrate's conduction edge less the Fermi level.", "hole_barrier_eV": "The Fermi level less the substrate's valence edge.", "work_of_separation_J_per_m2": "The energy to part the interface into two relaxed slabs, with the film still strained.", "shortest_distance_across_A": "The shortest distance between an atom of the substrate and one of the film.", "interface_dipole_eV": "How far joining raises the film's levels against the substrate's, from where a common vacuum level puts them.", "standard_errors": "Rough allowances for tied endings, a field in a slab, charge in r²SCAN's bands or a semimetal's gap on the k-mesh. They aren't statistical, and leave out the method's own error."}, "search": ["the learned potential PET-MAD, with D3's dispersion, relaxed 32 placings of 2 pairs of endings, and has a work of separation of 1.56 J/m² for this one", "Lu₂O₃ ends, before relaxing and in one cell of its face, in O, Lu₂ at 1.2 Å, Lu₂ at 1.6 Å, O₇ at 2.4 Å (the cut goes through a plane of O₈, and leaves it partly filled, with O)"], "other_endings": ["in the same DFT with Lu₂O₃ ending in O₂, Lu₂ at 1.2 Å, Lu₂ at 1.6 Å, O₆ at 2.4 Å (the cut goes through a plane of O₈, and leaves it partly filled, with O₂), which ranks 0.04 J/m² behind: electron barrier 2.80 eV, hole barrier 2.91 eV, dipole +0.24 eV and work of separation 1.45 J/m², with a bare ionisation energy of 7.80 eV for Lu₂O₃ and Pd–O nearest across (its joined cell's furthest atom, of O, moved 0.30 Å; less sure, for states deep in a bare slab's gap)", "another pair of endings ties with the first, in this ranking or in the potential's alone, so its values could have come first"], "bonding": "shortest distance across 1.98 Å (Pd–O, the film's atom first); contacts within 1.17 times their covalent radii and 0.7 Å of both atoms' shortest: Pd–O 5.7 per nm² at 1.98–2.29 Å, Pd–Lu 8.6 per nm² at 2.67–3.25 Å", "structure": {"cell_A": [[10.239, 0.0, 0.0], [0.0, 10.239, 0.0], [0.0, 0.0, 46.08]], "symbols": "O Lu Lu Lu Lu O O O O O O O O O O O Lu Lu Lu Lu Lu Lu Lu Lu O O O O O O O O O O O O Lu Lu Lu Lu Lu Lu Lu Lu O O O O O O O O O O O O Lu Lu Lu Lu Lu Lu Lu Lu O O O O O O O O O O O O Lu Lu Lu Lu Lu Lu Lu Lu O O O O O O O O O O O O Lu Lu Lu Lu Lu Lu Lu Lu O O O O O O O O O O O O Lu Lu Lu Lu Lu Lu Lu Lu O O O O O O O O O O O O Lu Lu Lu Lu Lu Lu Lu Lu O O O O O O O O O O O Lu Lu Lu Lu O Pd Pd Pd Pd Pd Pd Pd Pd Pd Pd Pd Pd Pd Pd Pd Pd Pd Pd Pd Pd Pd Pd Pd Pd Pd Pd Pd Pd Pd Pd Pd Pd Pd Pd Pd Pd Pd Pd Pd Pd Pd Pd Pd Pd Pd Pd Pd Pd Pd Pd Pd Pd Pd Pd Pd Pd Pd Pd Pd Pd Pd Pd Pd Pd Pd Pd Pd Pd Pd Pd Pd Pd Pd Pd Pd Pd Pd Pd", "substrate_atoms": 160, "positions_from_the_learned_potential_A": [[8.64, 6.4, 6.76], [4.77, 7.44, 7.96], [9.75, 7.62, 7.97], [2.53, 0.13, 8.3], [7.92, 5.1, 8.21], [1.36, 8.55, 8.7], [9.25, 3.62, 8.97], [6.37, 6.76, 8.91], [3.85, 1.58, 8.93], [3.63, 6.19, 9.02], [8.79, 9.01, 9.05], [6.96, 0.85, 9.19], [6.46, 4.0, 9.4], [1.24, 1.13, 9.5], [9.1, 6.34, 9.53], [4.07, 9.03, 9.06], [7.63, 7.8, 10.4], [7.76, 2.46, 10.15], [2.67, 2.43, 10.46], [2.55, 7.62, 10.36], [5.29, 0.43, 10.19], [10.12, 4.73, 10.51], [10.18, 9.93, 10.37], [5.22, 5.33, 10.38], [9.19, 1.22, 11.45], [4.03, 3.87, 11.42], [6.14, 9.03, 11.42], [1.13, 6.34, 11.37], [3.58, 1.1, 11.75], [1.57, 9.1, 11.68], [6.69, 6.24, 11.74], [8.69, 4.01, 11.8], [3.88, 6.68, 11.84], [6.37, 1.62, 11.82], [8.98, 8.69, 11.89], [1.26, 3.55, 11.75], [2.58, 5.12, 12.63], [7.64, 0.05, 12.62], [9.9, 2.55, 12.98], [0.33, 7.69, 12.96], [5.44, 7.68, 12.96], [4.82, 2.54, 12.97], [7.67, 5.12, 13.32], [2.56, 10.23, 13.3], [6.35, 3.56, 14.1], [3.89, 8.68, 14.1], [1.23, 1.56, 14.1], [9.01, 6.68, 14.1], [6.68, 9.13, 14.22], [8.68, 1.11, 14.22], [3.56, 4.01, 14.22], [1.56, 6.23, 14.22], [1.11, 9.01, 14.55], [6.23, 6.35, 14.55], [4.01, 1.23, 14.55], [9.13, 3.89, 14.55], [2.56, 2.56, 15.55], [2.56, 7.68, 15.55], [7.68, 7.68, 15.55], [7.68, 2.56, 15.55], [0.0, 5.46, 15.55], [5.12, 9.9, 15.55], [5.12, 4.78, 15.55], [0.0, 0.34, 15.55], [4.01, 6.35, 16.55], [9.13, 9.01, 16.55], [1.11, 3.89, 16.55], [6.23, 1.23, 16.55], [8.68, 6.23, 16.88], [6.68, 4.01, 16.88], [1.56, 1.11, 16.88], [3.56, 9.13, 16.88], [9.01, 1.56, 17.0], [1.23, 6.68, 17.0], [3.89, 3.56, 17.0], [6.35, 8.68, 17.0], [7.68, 0.0, 17.77], [2.56, 5.12, 17.77], [4.78, 7.68, 18.11], [5.46, 2.56, 18.11], [0.34, 2.56, 18.11], [9.9, 7.68, 18.11], [2.56, 0.0, 18.45], [7.68, 5.12, 18.45], [1.23, 8.68, 19.22], [9.01, 3.56, 19.22], [6.35, 6.68, 19.22], [3.89, 1.56, 19.22], [1.56, 4.01, 19.34], [3.56, 6.23, 19.34], [8.68, 9.13, 19.34], [6.68, 1.11, 19.34], [6.23, 3.89, 19.67], [1.11, 1.23, 19.67], [9.13, 6.35, 19.67], [4.01, 9.01, 19.67], [7.68, 7.68, 20.67], [7.68, 2.56, 20.67], [2.56, 2.56, 20.67], [2.56, 7.68, 20.67], [5.12, 0.34, 20.67], [0.0, 4.78, 20.67], [0.0, 9.9, 20.67], [5.12, 5.46, 20.67], [9.13, 1.23, 21.67], [4.01, 3.89, 21.67], [6.23, 9.01, 21.67], [1.11, 6.35, 21.67], [3.56, 1.11, 22.0], [1.56, 9.13, 22.0], [6.68, 6.23, 22.0], [8.68, 4.01, 22.0], [3.89, 6.68, 22.12], [6.35, 1.56, 22.12], [9.01, 8.68, 22.12], [1.23, 3.56, 22.12], [2.56, 5.11, 22.92], [7.67, 0.0, 22.94], [9.93, 2.55, 23.25], [0.34, 7.7, 23.28], [5.41, 7.71, 23.28], [4.78, 2.55, 23.25], [7.7, 5.17, 23.58], [2.59, 10.21, 23.61], [6.36, 3.61, 24.24], [3.88, 8.67, 24.47], [1.28, 1.56, 24.37], [9.01, 6.72, 24.55], [6.66, 9.15, 24.56], [8.7, 1.12, 24.46], [3.52, 3.95, 24.46], [1.56, 6.25, 24.45], [1.09, 9.04, 24.79], [6.24, 6.4, 24.77], [4.09, 1.18, 24.84], [9.17, 3.92, 24.77], [2.63, 2.44, 25.87], [2.47, 7.8, 26.08], [7.58, 7.78, 25.89], [7.69, 2.63, 25.73], [0.14, 5.46, 25.74], [5.05, 9.86, 26.04], [5.08, 4.88, 25.74], [0.02, 0.34, 25.86], [3.84, 6.3, 26.64], [8.99, 9.13, 26.7], [1.15, 3.84, 26.74], [6.27, 1.27, 26.89], [6.72, 4.15, 26.96], [1.53, 1.1, 27.3], [3.46, 9.27, 27.28], [9.01, 1.72, 27.19], [1.08, 6.61, 27.25], [3.94, 3.53, 27.21], [6.41, 8.67, 27.45], [7.76, 0.05, 27.94], [2.54, 5.16, 27.87], [5.63, 2.87, 28.18], [0.37, 2.53, 28.31], [1.69, 3.84, 29.47], [7.92, 4.4, 39.32], [8.31, 6.37, 37.5], [7.92, 4.4, 35.66], [8.26, 6.42, 33.86], [7.89, 4.45, 32.06], [8.26, 6.43, 30.08], [1.62, 3.61, 39.32], [2.01, 5.58, 37.5], [1.61, 3.62, 35.66], [2.01, 5.62, 33.8], [1.62, 3.5, 32.11], [1.93, 5.66, 30.5], [9.49, 2.04, 39.32], [9.89, 4.01, 37.5], [9.49, 2.04, 35.66], [9.88, 4.02, 33.83], [9.59, 2.01, 32.0], [9.81, 4.17, 30.38], [5.55, 2.83, 39.32], [5.95, 4.8, 37.5], [5.55, 2.83, 35.66], [5.95, 4.79, 33.85], [5.57, 2.78, 31.96], [6.03, 4.77, 30.18], [3.19, 1.25, 39.32], [3.58, 3.22, 37.5], [3.19, 1.25, 35.66], [3.61, 3.16, 33.82], [3.14, 1.08, 31.8], [3.6, 3.19, 30.27], [0.83, 9.92, 39.32], [1.22, 1.65, 37.5], [0.83, 9.92, 35.66], [1.25, 1.58, 33.84], [0.87, 9.89, 31.94], [1.49, 0.25, 29.46], [8.71, 8.34, 39.32], [9.1, 0.07, 37.5], [8.7, 8.34, 35.66], [9.09, 0.06, 33.81], [8.63, 8.37, 31.91], [9.15, 0.11, 30.21], [7.13, 0.46, 39.32], [7.52, 2.43, 37.5], [7.13, 0.46, 35.66], [7.52, 2.4, 33.81], [7.13, 0.39, 31.93], [7.64, 2.44, 30.2], [4.77, 9.13, 39.32], [5.16, 0.86, 37.5], [4.77, 9.13, 35.66], [5.15, 0.83, 33.77], [4.75, 9.08, 31.81], [5.3, 0.86, 30.09], [2.4, 7.55, 39.32], [2.8, 9.52, 37.5], [2.4, 7.55, 35.66], [2.84, 9.53, 33.81], [2.44, 7.7, 31.88], [3.69, 9.19, 29.27], [0.04, 5.98, 39.32], [0.43, 7.95, 37.5], [0.04, 5.98, 35.66], [0.45, 8.01, 33.85], [10.17, 6.15, 32.09], [0.38, 7.97, 30.02], [6.34, 6.76, 39.32], [6.74, 8.73, 37.5], [6.34, 6.77, 35.66], [6.71, 8.75, 33.82], [6.32, 6.84, 31.94], [6.4, 8.46, 29.67], [3.98, 5.19, 39.32], [4.37, 7.16, 37.5], [3.98, 5.19, 35.66], [4.36, 7.19, 33.8], [4.04, 5.16, 32.08], [4.3, 6.79, 30.0]], "relaxed_positions_A": [[8.64, 6.4, 6.76], [4.77, 7.44, 7.96], [9.75, 7.62, 7.97], [2.53, 0.13, 8.3], [7.92, 5.1, 8.21], [1.36, 8.55, 8.7], [9.25, 3.62, 8.97], [6.37, 6.76, 8.91], [3.85, 1.58, 8.93], [3.63, 6.19, 9.02], [8.79, 9.01, 9.05], [6.96, 0.85, 9.19], [6.46, 4.0, 9.4], [1.24, 1.13, 9.5], [9.1, 6.34, 9.53], [4.07, 9.03, 9.06], [7.63, 7.8, 10.4], [7.76, 2.46, 10.15], [2.67, 2.43, 10.46], [2.55, 7.62, 10.36], [5.29, 0.43, 10.19], [10.12, 4.73, 10.51], [10.18, 9.93, 10.37], [5.22, 5.33, 10.38], [9.19, 1.22, 11.45], [4.03, 3.87, 11.42], [6.14, 9.03, 11.42], [1.13, 6.34, 11.37], [3.58, 1.1, 11.75], [1.57, 9.1, 11.68], [6.69, 6.24, 11.74], [8.69, 4.01, 11.8], [3.88, 6.68, 11.84], [6.37, 1.62, 11.82], [8.98, 8.69, 11.89], [1.26, 3.55, 11.75], [2.58, 5.12, 12.63], [7.64, 0.05, 12.62], [9.9, 2.55, 12.98], [0.33, 7.69, 12.96], [5.44, 7.68, 12.96], [4.82, 2.54, 12.97], [7.67, 5.12, 13.32], [2.56, 10.23, 13.3], [6.35, 3.56, 14.1], [3.89, 8.68, 14.1], [1.23, 1.56, 14.1], [9.01, 6.68, 14.1], [6.68, 9.13, 14.22], [8.68, 1.11, 14.22], [3.56, 4.01, 14.22], [1.56, 6.23, 14.22], [1.11, 9.01, 14.55], [6.23, 6.35, 14.55], [4.01, 1.23, 14.55], [9.13, 3.89, 14.55], [2.56, 2.56, 15.55], [2.56, 7.68, 15.55], [7.68, 7.68, 15.55], [7.68, 2.56, 15.55], [0.0, 5.46, 15.55], [5.12, 9.9, 15.55], [5.12, 4.78, 15.55], [0.0, 0.34, 15.55], [4.01, 6.35, 16.55], [9.13, 9.01, 16.55], [1.11, 3.89, 16.55], [6.23, 1.23, 16.55], [8.68, 6.23, 16.88], [6.68, 4.01, 16.88], [1.56, 1.11, 16.88], [3.56, 9.13, 16.88], [9.01, 1.56, 17.0], [1.23, 6.68, 17.0], [3.89, 3.56, 17.0], [6.35, 8.68, 17.0], [7.68, 0.0, 17.77], [2.56, 5.12, 17.77], [4.78, 7.68, 18.11], [5.46, 2.56, 18.11], [0.34, 2.56, 18.11], [9.9, 7.68, 18.11], [2.56, 0.0, 18.45], [7.68, 5.12, 18.45], [1.23, 8.68, 19.22], [9.01, 3.56, 19.22], [6.35, 6.68, 19.22], [3.89, 1.56, 19.22], [1.56, 4.01, 19.34], [3.56, 6.23, 19.34], [8.68, 9.13, 19.34], [6.68, 1.11, 19.34], [6.23, 3.89, 19.67], [1.11, 1.23, 19.67], [9.13, 6.35, 19.67], [4.01, 9.01, 19.67], [7.68, 7.68, 20.67], [7.68, 2.56, 20.67], [2.56, 2.56, 20.67], [2.56, 7.68, 20.67], [5.12, 0.34, 20.67], [0.0, 4.78, 20.67], [0.0, 9.9, 20.67], [5.12, 5.46, 20.67], [9.13, 1.23, 21.67], [4.01, 3.89, 21.67], [6.23, 9.01, 21.67], [1.11, 6.35, 21.67], [3.56, 1.11, 22.0], [1.56, 9.13, 22.0], [6.68, 6.23, 22.0], [8.68, 4.01, 22.0], [3.89, 6.68, 22.12], [6.35, 1.56, 22.12], [9.01, 8.68, 22.12], [1.23, 3.56, 22.12], [2.56, 5.11, 22.88], [7.67, 0.01, 22.9], [9.92, 2.56, 23.21], [0.35, 7.7, 23.25], [5.42, 7.7, 23.25], [4.77, 2.55, 23.22], [7.7, 5.17, 23.56], [2.59, 10.21, 23.58], [6.35, 3.62, 24.22], [3.89, 8.67, 24.44], [1.27, 1.54, 24.34], [9.01, 6.72, 24.53], [6.65, 9.15, 24.52], [8.69, 1.13, 24.41], [3.52, 3.94, 24.43], [1.56, 6.25, 24.42], [1.1, 9.03, 24.77], [6.25, 6.4, 24.75], [4.07, 1.18, 24.81], [9.16, 3.92, 24.74], [2.62, 2.46, 25.78], [2.49, 7.76, 25.98], [7.58, 7.8, 25.81], [7.69, 2.63, 25.67], [0.14, 5.47, 25.69], [5.06, 9.86, 25.95], [5.09, 4.86, 25.69], [0.01, 0.34, 25.77], [3.82, 6.25, 26.58], [8.97, 9.17, 26.62], [1.15, 3.84, 26.69], [6.29, 1.26, 26.8], [6.7, 4.09, 26.93], [1.5, 1.11, 27.23], [3.47, 9.24, 27.19], [9.01, 1.72, 27.11], [1.12, 6.59, 27.18], [3.93, 3.51, 27.15], [6.42, 8.71, 27.4], [7.77, 0.08, 27.86], [2.54, 5.14, 27.79], [5.61, 2.82, 28.09], [0.36, 2.52, 28.2], [1.67, 3.82, 29.39], [7.91, 4.41, 39.24], [8.31, 6.38, 37.42], [7.91, 4.41, 35.58], [8.26, 6.43, 33.79], [7.89, 4.45, 31.97], [8.24, 6.4, 30.0], [1.61, 3.63, 39.24], [2.0, 5.59, 37.42], [1.61, 3.63, 35.58], [2.0, 5.64, 33.73], [1.61, 3.51, 32.05], [1.93, 5.64, 30.41], [9.49, 2.05, 39.24], [9.88, 4.02, 37.42], [9.49, 2.05, 35.58], [9.87, 4.03, 33.76], [9.57, 2.03, 31.95], [9.82, 4.15, 30.28], [5.55, 2.84, 39.24], [5.94, 4.81, 37.42], [5.55, 2.84, 35.58], [5.96, 4.8, 33.77], [5.55, 2.79, 31.9], [6.0, 4.76, 30.09], [3.19, 1.26, 39.24], [3.58, 3.23, 37.42], [3.19, 1.26, 35.58], [3.6, 3.17, 33.76], [3.13, 1.09, 31.72], [3.58, 3.2, 30.19], [0.82, 9.93, 39.24], [1.22, 1.66, 37.42], [0.82, 9.93, 35.58], [1.24, 1.58, 33.78], [0.88, 9.89, 31.85], [1.46, 0.17, 29.31], [8.7, 8.35, 39.24], [9.09, 0.08, 37.42], [8.7, 8.35, 35.58], [9.09, 0.06, 33.73], [8.62, 8.37, 31.84], [9.16, 0.12, 30.14], [7.12, 0.47, 39.24], [7.52, 2.44, 37.42], [7.12, 0.48, 35.58], [7.51, 2.42, 33.74], [7.14, 0.4, 31.88], [7.64, 2.43, 30.11], [4.76, 9.14, 39.24], [5.16, 0.87, 37.42], [4.76, 9.14, 35.58], [5.13, 0.83, 33.7], [4.73, 9.07, 31.73], [5.3, 0.88, 30.05], [2.4, 7.56, 39.24], [2.79, 9.53, 37.42], [2.4, 7.56, 35.58], [2.83, 9.52, 33.74], [2.4, 7.68, 31.81], [3.74, 9.22, 29.16], [0.04, 5.99, 39.24], [0.43, 7.96, 37.42], [0.03, 5.99, 35.58], [0.44, 8.01, 33.77], [10.16, 6.15, 32.01], [0.34, 7.93, 29.92], [6.34, 6.78, 39.24], [6.73, 8.74, 37.42], [6.34, 6.78, 35.58], [6.7, 8.76, 33.75], [6.32, 6.85, 31.87], [6.39, 8.43, 29.57], [3.97, 5.2, 39.24], [4.37, 7.17, 37.42], [3.97, 5.2, 35.58], [4.36, 7.2, 33.73], [4.04, 5.17, 32.01], [4.28, 6.8, 29.95]], "largest_force_eV_per_A": 0.019}, "notes_on_the_results": {"known_limit": "Against measurements of liquid metals on crystals with a gap, this method's works of separation did worse than predicting no change. They are those of ideal, clean faces, and can be many times the measured ones, above all on diamond, SiC and nitrides. Where our DFT code holds a lanthanide's 4f shell in the core, it uses pslibrary's PAW files with an added f projector. That projector was set by agreement with VASP, so a repeat in VASP isn't wholly independent. ", "warnings": ["Alone, the slab of Lu₂O₃ has states deep in its gap, as a face that isn't fully reconstructed does. Its bare levels, the dipole and the work may therefore be far from a real surface's, and so may the line-up where the crystals hardly bond.", "The joined cell has rearranged, moving an atom of Pd in Pd by 1.7 Å, and another search could end elsewhere."]}, "run_times": ["structure search with the learned potential PET-MAD and D3 (238 atoms): 694 s on 16 vCPUs (AMD EPYC).", "r²SCAN+rVV10 potentials and edges of a bulk crystal in our DFT code (40 atoms): 13 s on 16 vCPUs (AMD EPYC).", "HSE06 band edges of a bulk crystal in our DFT code (40 atoms): 102 s on 60 vCPUs (AMD EPYC).", "r²SCAN+rVV10 relaxation of a slab in our DFT code, 5 runs (160 to 238 atoms): 1,189 to 14,364 s each on 16 vCPUs (Intel Xeon).", "r²SCAN+rVV10 single point of a slab in our DFT code, 2 runs (238 atoms): 4,243 to 5,320 s each on 60 vCPUs (Intel Xeon).", "r²SCAN+rVV10 single point of a slab in our DFT code, 2 runs (160 atoms): 1,769 to 2,316 s each on 16 vCPUs (AMD EPYC, Intel Xeon).", "r²SCAN+rVV10 relaxation of a slab in our DFT code (78 atoms): 114 s on 16 vCPUs (Intel Xeon).", "r²SCAN+rVV10 single point of a slab in our DFT code (78 atoms): 153 s on 16 vCPUs (Intel Xeon)."]}